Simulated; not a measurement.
{"what": "One Ar atom of 50 eV hits a rearranged form of bare β-Si₃N₄(0001), at 30° from the normal, as an ion from a plasma would", "aimed_at": "point 2 of an evenly scattered sequence, travelling at 36° from the x axis", "series": "Other records change one of the energy, the projectile, the angle, the aim and the surface.", "method": "Born–Oppenheimer dynamics on r²SCAN forces from plane-wave PAW DFT in VASP, at a cutoff of 400 eV, with the PAW files Si_GW, N_GW_new, H_GW and Ar_GW, the Γ point, Gaussian smearing of 0.08 eV and no dipole correction. Our script moved the atoms by velocity Verlet, with a varying time step. The slab was relaxed in r²SCAN, to forces of 0.02 eV/Å, and starts at rest, with no thermal or zero-point motion. The Ar arrives as a neutral atom with 50 eV far from the surface, and stands for an ion that has been neutralised on its way in. The atoms at the slab's back are on weak springs, with friction and a mass of at least 16 daltons, so that they take up the shock as a deep solid would. Atoms over 4.9 Å to the side of the first contact have a weaker friction, which takes up what would have spread sideways, unless the projectile has touched them or they're off their sites. Spin-polarised states are tried as atoms come loose. They're also tried every 70 steps while a bond is broken. From 217 fs on, up to 32 more trials come every four steps while a recoil of B, C, N, O, S, Se, Mo or W that has been torn from its bonds has no moment, or has come back with a high spin (when a lower one is tried), and up to 20 of them every ten steps while a bond is broken and there's no spin. A torn recoil counts as loose. If a trial's state is lower, and the atom or group that gains the moment is loose, that gets the difference back as motion, having been pulled back by too high a state. Otherwise the difference is lost. Whatever comes clear of the slab is taken out of the cell, and its energy is corrected for the rest of its way by calculating it and the slab apart. The run ends 60 fs after the last atom had 1 eV or was on its way out, or at a limit of time or steps. It goes on for up to 510 fs after the hardest collision while a halogen, or a projectile heavier than He, is driven in and most of the energy is potential, since it may then rebound. If a bond has changed, an atom other than H is over 2 Å from its place, or the slab has gained or lost an atom, it's then relaxed with its back held, which is a sudden quench.", "surface": "The slab was cut from the bulk crystal, with five atomic planes. Its lowest layers are held at the bulk's places, and their cut bonds are capped with H. Its top was annealed with the learned potential PET-MAD-S 1.6, and r²SCAN+rVV10 then chose among several forms. This is the cleaved face, whose threefold Si and twofold N atoms have states in the gap. The crystal's own narrow channels run straight through the slab, to its held back. All that, and any count in its name, describes the surface as it was first made. A further search with nothing added, on learned potentials and then in DFT, found a rearranged form, which is the start here. Its energy against the first, in eV a cell, is -1.51 in r²SCAN+rVV10, -1.93 in RPBE and -1.71 in rev-vdW-DF2. Back bonds broken: 3 Si–N. New ones: 9 Si–N. Pairs of tetrahedra that share an edge, which may be unusually reactive: 9, against 0 at first. A real surface needn't have this form. The cell is Si₄₅N₆₀H₁₈, over 150 Å², and 7.5 Å thick. Here only 60 atoms count as its back, and the rest are free.", "known_errors": "This is one trajectory, and no yield or mean. The first collision changes smoothly with the aim and the energy, but what leaves and what damage stays can change wholly with a shift of a few tenths of an Å, as a real surface's vibrations would bring. The surface is undamaged, where one under a plasma is soon disordered. The electrons stay in their ground state, so an ion's neutralisation energy and any heating of the electrons are left out. Along the part of its path that lies no more than 1 Å outside the slab, Lindhard and Scharff's formula puts the projectile's loss to them at 3.7 eV (7% of its energy), which is only a rough guide for so slow an atom, and ignores the slab's gap, which should lessen it. The usual cells' sizes and frictions were tested with the learned potential NEP89 and a ZBL repulsion, on 780 impacts of Ar at 25 to 75 eV on 13 surfaces, against cells of about 800 to 1,500 atoms, which for the amorphous ones were wider but no deeper. The projectile's fate was the same in 97%, and the energy that it kept differed by a mean 0.4% of the impact's. Where either cell lost an atom off its top, both lost as many in about 70%. The counts of broken bonds differed by 28% of their mean. This sort of impact hasn't been checked against measurements.", "depths": "Depths count down from the host's top, which is the highest atom of its own elements in the slab at rest, outside any loose molecule, and are negative above that. Bonds are judged by distance.", "first_atoms_near_the_line_of_flight_in_r²SCAN": [{"atom": "N", "depth_Å": 0.46, "off_the_line_by_Å": 1.79, "bonded_to": "3 Si", "its_shortest_bond_Å": 1.75, "Bader_charge_e": -2.21}, {"atom": "Si", "depth_Å": 3.39, "off_the_line_by_Å": 1.7, "bonded_to": "4 N", "its_shortest_bond_Å": 1.71, "Bader_charge_e": 3.08}, {"atom": "N", "depth_Å": 3.42, "off_the_line_by_Å": 0.22, "bonded_to": "3 Si", "its_shortest_bond_Å": 1.71, "Bader_charge_e": -2.31}, {"atom": "Si", "depth_Å": 3.44, "off_the_line_by_Å": 1.8, "bonded_to": "4 N", "its_shortest_bond_Å": 1.73, "Bader_charge_e": 3.06}], "outcome_in_r²SCAN": "The Ar is reflected, and keeps 4.05 eV (8.1% of its energy). Nothing else leaves within 484 fs. No bond is left broken or new.", "the_trajectory_in_r²SCAN": {"fs": 484, "steps": 233, "the_projectile's_greatest_depth_Å": 3.02, "its_closest_approaches_Å": {"N": 1.59, "Si": 1.58}, "falls_to_a_lower_electronic_state": ["0.03 eV at 72 fs", "0.49 eV at 339 fs"], "what_came_clear": [{"what": "Ar", "through": "the top", "clear_after_fs": 356, "kinetic_energy_far_away_eV": 4.05, "degrees_from_the_normal": 9, "turned_by_degrees": 159, "cost_of_the_rest_of_its_way_when_taken_out_eV": 0.02}], "greatest_kinetic_energy_of_one_of_the_slab's_atoms_eV": {"Si": {"in_the_trajectory": 6.81, "from_a_head-on_collision_of_two_free_atoms": 48.48}, "N": {"in_the_trajectory": 9.68, "from_a_head-on_collision_of_two_free_atoms": 38.44}}, "where_the_energy_is_at_the_end_eV": {"the_motion_of_all_that_left": 4.05, "the_motion_of_all_that_stayed": 4.1, "potential_energy": 5.06, "taken_up_by_friction": 36.38, "lost_in_changes_of_electronic_state": 0.52, "lost_by_the_total's_error": -0.1}, "some_steps": {"columns": ["fs", "the projectile's depth, Å", "its kinetic energy, eV", "its nearest atom, Å", "the slab's kinetic energy, eV", "the potential energy, eV"], "rows": [[0.8, -2.9, 50.01, "N 3.37", 0.0, -0.01], [5.0, -2.34, 49.86, "N 2.84", 0.0, 0.13], [9.2, -1.78, 49.14, "N 2.38", 0.01, 0.84], [13.4, -1.23, 47.27, "N 2.07", 0.18, 2.54], [17.7, -0.7, 45.49, "N 2.01", 0.83, 3.68], [22.1, -0.18, 44.96, "N 2.22", 1.2, 3.83], [26.5, 0.31, 43.26, "N 2.14", 1.08, 5.65], [31.0, 0.81, 39.91, "N 1.99", 1.95, 8.14], [52.7, 2.58, 5.25, "Si 1.58", 16.74, 27.95], [200.7, 2.15, 1.8, "N 2.34", 6.96, 21.6], [286.9, -0.97, 3.64, "N 3.09", 5.62, 15.11], [351.5, -3.73, 4.06, "N 3.96", 6.76, 9.17], [393.6, null, null, null, 5.06, 8.0], [475.9, null, null, null, 4.17, 5.29]]}}, "the_hardest_collision": {"about": "The step with the greatest force on the projectile, before anything had left. Its potential energy counts from the slab at rest and the projectile far away, and is a single point in each method on r²SCAN's structures.", "fs": 52.7, "depth_Å": 2.58, "nearest_atom": "Si", "distance_Å": 1.58, "r²SCAN_force_eV_per_Å": 31.9, "the_projectile's_kinetic_energy_eV": 5.25, "potential_energy_eV": {"r²SCAN": 27.92, "r²SCAN+rVV10": 27.64, "PBEsol": 25.84, "RPBE": 27.72}, "the_methods'_spread": "2.08 eV, which is 4% of the impact's energy"}, "starting_structure": {"about": "36 atoms at and beneath the first contact, relaxed in r²SCAN. All places are in Cartesian Å, with x and y from the aim, and z from the host's top. The line of flight crosses x = y = 0 at z = 1.99.", "cell": [[-6.579, 11.395, 0.0], [-13.158, 0.0, 0.0], [0.0, 0.0, 21.5]], "r²SCAN_gap_on_these_k-points_eV": 3.24, "atoms": ["N 2.89 2.30 0.00", "N -3.69 -1.49 0.00", "N -0.61 -0.27 -0.46", "N -4.77 1.12 -0.53", "N 1.81 -2.68 -0.53", "Si -2.12 -1.38 -0.61", "Si 4.46 2.42 -0.61", "Si 1.73 3.22 -0.66", "Si 1.73 -4.38 -0.66", "N -1.01 -2.71 -0.78", "N -1.01 4.89 -0.78", "Si 0.46 -1.57 -0.90", "N -2.11 2.03 -1.71", "N 4.47 -1.77 -1.71", "Si -1.20 3.55 -1.86", "Si -1.20 -4.05 -1.86", "N 0.47 2.95 -1.88", "N 0.47 -4.65 -1.88", "Si 2.75 -2.10 -1.93", "Si -3.83 1.70 -1.93", "Si -1.15 0.55 -1.94", "N 1.66 -0.76 -1.99", "N -2.34 -0.67 -2.19", "N -1.79 -3.33 -3.36", "Si 1.50 0.20 -3.39", "N -0.19 0.52 -3.40", "N 2.25 -3.00 -3.40", "N 2.29 1.73 -3.42", "Si 1.29 3.14 -3.44", "Si -2.61 -1.77 -3.44", "Si 3.97 2.03 -3.44", "Si -1.10 0.45 -4.86", "N 2.03 -0.60 -4.86", "N -2.12 -0.95 -4.86", "N -2.14 1.82 -4.86", "N 0.26 3.23 -4.86"]}, "run_times": ["r²SCAN relaxation in VASP (123 atoms): 603 s on 32 vCPUs (Intel Xeon).", "single points of a free atom or molecule in VASP, in several spin states (r²SCAN) (1 atoms): 32 s on 16 vCPUs (AMD EPYC).", "a leg of a r²SCAN trajectory in VASP, 4 runs (124 atoms): 5,163 to 7,544 s each on 32 vCPUs (AMD EPYC, Intel Xeon).", "single points in VASP (r²SCAN, r²SCAN+rVV10, PBEsol, RPBE), 2 runs (123 to 124 atoms): 284 to 462 s each on 32 vCPUs (AMD EPYC, Intel Xeon).", "single points of a free atom or molecule in VASP, in several spin states (r²SCAN, r²SCAN+rVV10, PBEsol, RPBE) (1 atoms): 54 s on 16 vCPUs (AMD EPYC).", "r²SCAN single point in VASP, with Bader's charges by critic2 (123 atoms): 191 s on 32 vCPUs (Intel Xeon)."]}